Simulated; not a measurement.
{"series": "Adsorption of H2S and the thiols, RSH, on fluorinated α-Al₂O₃(0001), with 15.3 bridging F per nm²", "what_changes": "the group R", "about": "These values are gathered from the members' own records, and the series may have further members that aren't given here. A pair of members is compared in the methods that have both. The methods disagree on it if two put it in opposite orders, each by more than any stated margin, and it's otherwise too close to tell if one is within that margin. Signs are counted likewise. A percentage is null where the mean size is within the margin. Agreement between methods doesn't show that they're right.", "quantities": [{"quantity": "adsorption energy, in eV", "methods_and_checks": ["Plane-wave PAW DFT, with one adsorbate in a periodic slab's cell. A learned potential proposed the poses, r²SCAN+rVV10 relaxed the best, and the other functionals took its lowest structure, which they relaxed again on metals and left as it was elsewhere, so another form may be lower in them. Each value is for the lowest structure found in which the adsorbate stays whole, counted from the clean slab and the free adsorbate, and is negative for binding. A member that reacted in every start, or in effect in its lowest structure, is missing. Reactions weren't searched for and no barrier was calculated, so a member with no remark on a lower product may be only metastable too. Members can also differ in their cell, as each one's coverage shows, and unlike surfaces in their slab's thickness and in how fully they're ended."], "members": [{"member": "H2S", "note": "0.7 per nm²; no bond to the surface; its class is unchecked against measurements", "r²SCAN+rVV10": -0.15, "rev-vdW-DF2": -0.14, "RPBE-D3": -0.17, "HSE06-D3": -0.2, "ωB97M-V": -0.16}, {"member": "MeSH", "note": "0.7 per nm²; no bond to the surface; its class is unchecked against measurements", "r²SCAN+rVV10": -0.23, "rev-vdW-DF2": -0.2, "RPBE-D3": -0.23, "HSE06-D3": -0.29, "ωB97M-V": -0.25}, {"member": "EtSH", "note": "0.7 per nm²; no bond to the surface; its class is unchecked against measurements", "r²SCAN+rVV10": -0.28, "rev-vdW-DF2": -0.25, "RPBE-D3": -0.3, "HSE06-D3": -0.35, "ωB97M-V": -0.3}], "agreement": {"margin": 0.05, "all methods": {"on_each_member's_sign": {"agree": 3, "disagree": 0}, "on_each_pair's_order": {"agree": 2, "disagree": 0, "too_close_to_tell": 1}}, "rev-vdW-DF2 against r²SCAN+rVV10": {"on_each_member's_sign": {"agree": 3, "disagree": 0}, "on_each_pair's_order": {"agree": 2, "disagree": 0, "too_close_to_tell": 1}, "mean_difference": 0.0233, "mean_absolute_difference_as_percent_of_the_mean_size": 10.6, "mean_absolute_difference_in_changes_between_members_as_percent_of_their_mean_size": 15.4}, "RPBE-D3 against r²SCAN+rVV10": {"on_each_member's_sign": {"agree": 3, "disagree": 0}, "on_each_pair's_order": {"agree": 2, "disagree": 0, "too_close_to_tell": 1}, "mean_difference": -0.0133, "mean_absolute_difference_as_percent_of_the_mean_size": 6.1, "mean_absolute_difference_in_changes_between_members_as_percent_of_their_mean_size": 15.4}, "HSE06-D3 against r²SCAN+rVV10": {"on_each_member's_sign": {"agree": 3, "disagree": 0}, "on_each_pair's_order": {"agree": 2, "disagree": 0, "too_close_to_tell": 1}, "mean_difference": -0.06, "mean_absolute_difference_as_percent_of_the_mean_size": 27.3, "mean_absolute_difference_in_changes_between_members_as_percent_of_their_mean_size": 15.4}, "ωB97M-V against r²SCAN+rVV10": {"on_each_member's_sign": {"agree": 3, "disagree": 0}, "on_each_pair's_order": {"agree": 2, "disagree": 0, "too_close_to_tell": 1}, "mean_difference": -0.0167, "mean_absolute_difference_as_percent_of_the_mean_size": 7.6, "mean_absolute_difference_in_changes_between_members_as_percent_of_their_mean_size": 7.7}}}]}